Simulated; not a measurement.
{"material": "P-3m1 SnSe₂(0001) on C2/c BiO₂(111)", "family": "junctions of semiconductors and insulators", "design": {"substrate": "BiO2", "film": "SnSe2", "fit": 1}, "method": "One abrupt interface between two stoichiometric slabs in vacuum, at 0 K, with the film strained to the substrate. Indices are on the axes of each space group's standard setting. Each crystal was relaxed beforehand in r²SCAN+rVV10 in VASP. The learned potential PET-MAD ranked its faces and endings, and with D3 chose the arrangement, and but for magnetic metals and some other magnets set the film's thinning and inner displacements and each slab's far face, which DFT holds as they are. r²SCAN+rVV10 in our DFT code (PAW, 480 eV, dipole correction) relaxed up to 6 Å on each side of the interface, and the same atoms of each slab alone, for up to three pairs of endings. The values are those of the pair with the highest work of separation less the cost of its two cuts, which is the potential's less what the bare slabs gain in DFT. Band edges are those of the unstrained bulk crystals in HSE06, plus any spin–orbit shift from r²SCAN in VASP, lined up by the atoms' potentials in each slab's middle, and followed to the interface along any field there.", "check_against_measurements": {"summary": "The valence offsets were compared with published measurements on 103 pairs, whatever face was measured, and the conduction offsets on 40, many of them derived from measured gaps. They were 0.91 and 0.93 eV off (root mean square). Half of the valence offsets were within 0.38 eV, but 19 missed by over 1 eV, and the worst by 3.9 eV. Sorted afterwards, those with a face that is said to be made neutral by a partly filled plane, or with a warning of a field, did no better than predicting no change, and those with a gap of over 6 eV were about 1.2 eV off. The work and the dipole are unchecked. About a fifth of the library was added after this comparison: most of its magnets, ordered alloys and semimetals, every crystal of over 24 atoms, and those with Pr, Nd or a noble gas.", "properties": {"valence offset": {"bar": "missed, with a mean error in a change of 0.92 eV, against a bar of 0.35 and 1.76 for predicting no change", "least_change_taken_as_resolved": "0.95 eV"}, "conduction offset": {"bar": "missed, with a mean error in a change of 0.70 eV, against a bar of 0.35 and 1.42 for predicting no change", "least_change_taken_as_resolved": "0.95 eV"}}}, "known_limit": "Our DFT code often warns that a k-mesh, which is shifted off Γ, lacks the crystal's symmetry. For 107 bulk crystals with that warning, the HSE06 gaps were within 0.1 eV of VASP's. Its effect on the slabs is untested.", "warnings": ["Nothing tests how far the two crystals would react in time, or whether this interface could be grown. Other faces, endings or oxygen contents can give very different values."], "caution": "Some of these results are doubtful; see the notes after them.", "substrate": {"formula": "BiO2", "space_group": "C2/c", "lattice_lengths_A": [12.357, 5.165, 5.562], "face": "(111)", "cells_in_the_ending": 1, "outer_planes_before_relaxing": "O₂, O at 0.5 Å, Bi₄O₂ at 1.3 Å, O at 2.1 Å", "on_the_relaxed_bare_face": "each element's outermost atom lies at a depth of 0.0 Å for O and 1.1 Å for Bi", "hse06_gap_eV": 2.31, "r2scan_rvv10_gap_without_spin_orbit_coupling_eV": 1.63, "spin_orbit_coupling_included": true, "bare_ionisation_energy_eV": 8.35, "bare_electron_affinity_eV": 6.04}, "film": {"formula": "SnSe2", "space_group": "P-3m1", "lattice_lengths_A": [3.835, 3.835, 6.22], "face": "(0001)", "cells_in_the_ending": 1, "outer_planes_before_relaxing": "Se, Sn at 1.6 Å", "on_the_relaxed_bare_face": "each element's outermost atom lies at a depth of 0.0 Å for Se and 1.6 Å for Sn", "note": "The lattice lengths are the unstrained crystal's, and the bare levels the strained film's.", "hse06_gap_eV": 1.27, "r2scan_rvv10_gap_without_spin_orbit_coupling_eV": 0.89, "spin_orbit_coupling_included": true, "bare_ionisation_energy_eV": 6.42, "bare_electron_affinity_eV": 5.15}, "fit": "4 cells of SnSe₂(0001) on 1 of BiO₂(111), with [1-100] along [1-10], in 50.8 Å² and 120 atoms; the film is strained by +2.4% and −2.7% in the plane and +0.3% along its normal", "values": {"valence_offset_eV": 0.93, "conduction_offset_eV": -0.11, "work_of_separation_J_per_m2": 0.48, "shortest_distance_across_A": 1.75, "interface_dipole_eV": -0.99, "alignment": "between types I and II, as the two conduction edges are nearly level"}, "standard_errors": {}, "definitions": {"valence_offset_eV": "The film's valence edge less the substrate's.", "conduction_offset_eV": "The film's conduction edge less the substrate's.", "work_of_separation_J_per_m2": "The energy to part the interface into two relaxed slabs, with the film still strained.", "shortest_distance_across_A": "The shortest distance between an atom of the substrate and one of the film.", "interface_dipole_eV": "How far joining raises the film's levels against the substrate's, from where a common vacuum level puts them."}, "search": ["the learned potential PET-MAD, with D3's dispersion, relaxed 32 placings, and has a work of separation of 0.57 J/m² for this one", "BiO₂ ends, before relaxing and in one cell of its face, in O₂, O at 0.5 Å, Bi₄O₂ at 1.3 Å, O at 2.1 Å", "SnSe₂ ends, before relaxing and in one cell of its face, in Se, Sn at 1.6 Å"], "other_endings": [], "bonding": "shortest distance across 1.75 Å (Se–O, the film's atom first); contacts within 1.17 times their covalent radii and 0.7 Å of both atoms' shortest: Se–O 2.0 per nm² at 1.75 Å", "structure": {"cell_A": [[6.696, 0.0, 0.0], [-0.362, 7.582, 0.0], [0.0, 0.0, 56.0]], "symbols": "O O O Bi O Bi Bi O Bi O O O O O O Bi O Bi Bi O Bi O O O O O O Bi O Bi Bi O Bi O O O O O O Bi O Bi Bi O Bi O O O O O O Bi O Bi Bi O Bi O O O O O O Bi O Bi Bi O Bi O O O Se Sn Se Se Sn Se Se Sn Se Se Sn Se Se Sn Se Se Sn Se Se Sn Se Se Sn Se Se Sn Se Se Sn Se Se Sn Se Se Sn Se Se Sn Se Se Sn Se Se Sn Se Se Sn Se", "substrate_atoms": 72, "positions_from_the_learned_potential_A": [[4.37, 3.75, 6.76], [0.99, 4.73, 6.57], [0.34, 1.89, 7.01], [2.56, 5.42, 7.85], [1.5, 7.32, 7.59], [6.23, 3.76, 7.64], [6.55, 0.06, 7.91], [4.57, 0.09, 7.35], [3.26, 1.81, 7.76], [5.79, 5.64, 8.62], [5.11, 2.53, 8.95], [1.48, 3.65, 8.99], [0.04, 0.52, 9.91], [3.19, 1.21, 9.91], [2.0, 5.99, 10.23], [5.0, 2.18, 11.06], [3.67, 3.93, 11.01], [1.81, 0.25, 11.12], [1.6, 4.03, 11.09], [6.22, 4.14, 11.13], [4.91, 5.88, 11.13], [1.18, 2.1, 11.89], [0.02, 6.81, 12.23], [3.51, 0.03, 12.38], [1.73, 4.62, 13.12], [4.85, 5.41, 13.27], [4.06, 2.55, 13.61], [-0.03, 6.34, 14.36], [5.69, 0.49, 14.36], [3.43, 4.4, 14.41], [3.62, 0.61, 14.41], [1.54, 0.73, 14.45], [0.2, 2.46, 14.45], [2.81, 6.25, 15.21], [2.02, 3.39, 15.54], [5.14, 4.18, 15.69], [3.72, 1.19, 16.44], [0.15, 1.99, 16.58], [5.69, 6.71, 16.92], [1.96, 2.92, 17.68], [0.63, 4.65, 17.68], [5.43, 0.98, 17.72], [5.25, 4.77, 17.72], [3.17, 4.89, 17.76], [1.83, 6.62, 17.77], [4.8, 2.83, 18.52], [3.64, 7.55, 18.86], [0.43, 0.76, 19.01], [5.35, 5.35, 19.75], [1.78, 6.15, 19.9], [0.99, 3.28, 20.24], [3.59, 7.04, 20.94], [2.63, 1.2, 21.1], [0.36, 5.11, 21.01], [0.56, 1.35, 20.99], [5.18, 1.41, 21.13], [3.85, 3.14, 21.16], [-0.15, 6.98, 21.95], [5.65, 4.19, 22.26], [2.12, 4.84, 22.28], [0.6, 1.86, 23.04], [3.82, 2.7, 23.34], [2.74, 7.39, 23.63], [5.77, 3.65, 24.34], [4.39, 5.33, 24.71], [2.32, 1.64, 24.35], [2.33, 5.37, 24.28], [0.2, 5.61, 24.5], [5.75, 7.36, 24.12], [1.66, 3.5, 25.09], [0.89, 0.65, 25.45], [3.72, 1.57, 26.09], [6.14, 3.18, 49.43], [5.11, 1.28, 47.86], [0.65, 1.28, 46.28], [6.12, 3.15, 43.25], [5.1, 1.26, 41.67], [0.63, 1.26, 40.09], [6.12, 3.15, 37.01], [5.1, 1.26, 35.43], [0.63, 1.26, 33.85], [5.12, 1.36, 30.84], [3.82, 6.92, 29.29], [5.9, 7.02, 27.65], [5.96, 6.97, 49.43], [4.93, 5.07, 47.86], [0.46, 5.07, 46.28], [5.94, 6.94, 43.25], [4.91, 5.05, 41.67], [0.45, 5.05, 40.09], [5.94, 6.94, 37.01], [4.91, 5.05, 35.43], [0.45, 5.05, 33.85], [4.98, 5.11, 30.87], [3.91, 3.26, 29.27], [6.08, 3.32, 27.65], [2.7, 5.07, 49.43], [1.68, 3.18, 47.86], [3.9, 3.17, 46.28], [2.68, 5.05, 43.25], [1.66, 3.16, 41.67], [3.89, 3.16, 40.09], [2.68, 5.05, 37.01], [1.66, 3.16, 35.43], [3.89, 3.16, 33.85], [1.67, 3.27, 30.76], [0.47, 1.42, 29.19], [2.98, 1.27, 27.68], [2.88, 1.28, 49.43], [1.49, 6.97, 47.86], [3.72, 6.96, 46.28], [2.86, 1.25, 43.25], [1.48, 6.95, 41.67], [3.71, 6.95, 40.09], [2.86, 1.25, 37.01], [1.48, 6.95, 35.43], [3.71, 6.95, 33.85], [1.52, 7.18, 30.69], [0.5, 5.19, 29.22], [2.68, 5.14, 27.66]], "relaxed_positions_A": [[4.37, 3.75, 6.76], [0.99, 4.73, 6.57], [0.34, 1.89, 7.01], [2.56, 5.42, 7.85], [1.5, 7.32, 7.59], [6.23, 3.76, 7.64], [6.55, 0.06, 7.91], [4.57, 0.09, 7.35], [3.26, 1.81, 7.76], [5.79, 5.64, 8.62], [5.11, 2.53, 8.95], [1.48, 3.65, 8.99], [0.04, 0.52, 9.91], [3.19, 1.21, 9.91], [2.0, 5.99, 10.23], [5.0, 2.18, 11.06], [3.67, 3.93, 11.01], [1.81, 0.25, 11.12], [1.6, 4.03, 11.09], [6.22, 4.14, 11.13], [4.91, 5.88, 11.13], [1.18, 2.1, 11.89], [0.02, 6.81, 12.23], [3.51, 0.03, 12.38], [1.73, 4.62, 13.12], [4.85, 5.41, 13.27], [4.06, 2.55, 13.61], [-0.03, 6.34, 14.36], [5.69, 0.49, 14.36], [3.43, 4.4, 14.41], [3.62, 0.61, 14.41], [1.54, 0.73, 14.45], [0.2, 2.46, 14.45], [2.81, 6.25, 15.21], [2.02, 3.39, 15.54], [5.14, 4.18, 15.69], [3.72, 1.19, 16.44], [0.15, 1.99, 16.58], [5.69, 6.71, 16.92], [1.96, 2.92, 17.68], [0.63, 4.65, 17.68], [5.43, 0.98, 17.72], [5.25, 4.77, 17.72], [3.17, 4.89, 17.76], [1.83, 6.62, 17.77], [4.8, 2.83, 18.52], [3.64, 7.55, 18.86], [0.43, 0.76, 19.01], [5.35, 5.35, 19.75], [1.78, 6.15, 19.9], [0.99, 3.28, 20.24], [3.53, 7.09, 21.01], [2.58, 1.23, 20.96], [0.38, 5.12, 21.04], [0.5, 1.37, 20.99], [5.14, 1.45, 21.07], [3.8, 3.18, 21.15], [-0.26, 6.99, 21.88], [5.65, 4.11, 22.17], [2.09, 4.94, 22.32], [0.57, 1.86, 23.01], [3.79, 2.72, 23.28], [2.76, 7.52, 23.43], [5.7, 3.66, 24.28], [4.41, 5.39, 24.47], [2.3, 1.64, 24.3], [2.25, 5.5, 24.4], [0.09, 5.55, 24.26], [5.67, 7.32, 24.09], [1.66, 3.42, 25.06], [1.01, 0.42, 25.36], [3.81, 1.34, 26.01], [6.4, 2.64, 49.44], [5.38, 0.75, 47.87], [0.91, 0.74, 46.3], [6.39, 2.62, 43.26], [5.36, 0.73, 41.68], [0.9, 0.73, 40.11], [6.39, 2.62, 37.02], [5.36, 0.73, 35.45], [0.9, 0.73, 33.87], [5.46, 0.78, 30.77], [4.19, 6.32, 29.22], [6.26, 6.43, 27.56], [6.22, 6.43, 49.44], [5.2, 4.54, 47.87], [0.73, 4.53, 46.3], [6.2, 6.41, 43.26], [5.18, 4.52, 41.68], [0.72, 4.52, 40.11], [6.2, 6.41, 37.02], [5.18, 4.52, 35.45], [0.72, 4.52, 33.87], [5.33, 4.55, 30.83], [4.24, 2.67, 29.24], [6.39, 2.74, 27.58], [2.97, 4.54, 49.44], [1.94, 2.64, 47.87], [4.17, 2.64, 46.3], [2.95, 4.51, 43.26], [1.92, 2.62, 41.68], [4.15, 2.62, 40.11], [2.95, 4.51, 37.02], [1.92, 2.62, 35.45], [4.15, 2.62, 33.87], [1.99, 2.72, 30.74], [0.84, 0.87, 29.1], [3.26, 0.73, 27.55], [3.15, 0.75, 49.44], [1.76, 6.43, 47.87], [3.99, 6.43, 46.3], [3.13, 0.72, 43.26], [1.74, 6.41, 41.68], [3.97, 6.41, 40.11], [3.13, 0.72, 37.02], [1.74, 6.41, 35.45], [3.97, 6.41, 33.87], [1.88, 6.64, 30.6], [0.84, 4.6, 29.16], [3.05, 4.52, 27.6]], "largest_force_eV_per_A": 0.078}, "notes_on_the_results": {"warnings": ["The joined cell has next to no gap in r²SCAN, so the offsets depend on how the states there are filled.", "The joined cell has rearranged, moving an atom of Sn in SnSe₂ by 2.1 Å, and another search could end elsewhere.", "Alone, the slab of SnSe₂ has rearranged, moving an atom of Sn by 2.0 Å, much as in the joined cell. Its bare levels are that slab's, and the work is measured against it."]}, "run_times": ["structure search with the learned potential PET-MAD and D3 (120 atoms): 283 s on 16 vCPUs (AMD EPYC).", "r²SCAN+rVV10 potentials and edges of a bulk crystal in our DFT code, 2 runs (3 to 12 atoms): 5 to 20 s each on 16 vCPUs (AMD EPYC, Intel Xeon).", "HSE06 band edges of a bulk crystal in our DFT code, 2 runs (3 to 12 atoms): 6 to 13 s each on 16 vCPUs (AMD EPYC).", "r²SCAN+rVV10 relaxation of a slab in our DFT code, 4 runs (48 to 120 atoms): 34 to 2,061 s each on 16 vCPUs (AMD EPYC).", "r²SCAN+rVV10 single point of a slab in our DFT code, 3 runs (48 to 120 atoms): 39 to 758 s each on 16 vCPUs (AMD EPYC)."]}